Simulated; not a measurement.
{"material": "F-43m BAs(111)B on I4₁/amd ZrSiO₄(100)", "family": "junctions of semiconductors and insulators", "design": {"substrate": "ZrSiO4", "film": "BAs", "fit": 1}, "method": "One abrupt interface between two stoichiometric slabs in vacuum, at 0 K, with the film strained to the substrate. Indices are on the axes of each space group's standard setting. Each crystal was relaxed beforehand in r²SCAN+rVV10 in VASP. The learned potential PET-MAD ranked its faces and endings, and with D3 chose the arrangement, and but for magnetic metals and some other magnets set the film's thinning and inner displacements and each slab's far face, which DFT holds as they are. r²SCAN+rVV10 in our DFT code (PAW, 480 eV, dipole correction) relaxed up to 6 Å on each side of the interface, and the same atoms of each slab alone, for up to three pairs of endings. The values are those of the pair with the highest work of separation less the cost of its two cuts, which is the potential's less what the bare slabs gain in DFT. Band edges are those of the unstrained bulk crystals in HSE06, plus any spin–orbit shift from r²SCAN in VASP, lined up by the atoms' potentials in each slab's middle, and followed to the interface along any field there.", "check_against_measurements": {"summary": "The valence offsets were compared with published measurements on 103 pairs, whatever face was measured, and the conduction offsets on 40, many of them derived from measured gaps. They were 0.91 and 0.93 eV off (root mean square). Half of the valence offsets were within 0.38 eV, but 19 missed by over 1 eV, and the worst by 3.9 eV. Sorted afterwards, those with a face that is said to be made neutral by a partly filled plane, or with a warning of a field, did no better than predicting no change, and those with a gap of over 6 eV were about 1.2 eV off. The work and the dipole are unchecked. About a fifth of the library was added after this comparison: most of its magnets, ordered alloys and semimetals, every crystal of over 24 atoms, and those with Pr, Nd or a noble gas.", "properties": {"valence offset": {"bar": "missed, with a mean error in a change of 0.92 eV, against a bar of 0.35 and 1.76 for predicting no change", "least_change_taken_as_resolved": "0.95 eV"}, "conduction offset": {"bar": "missed, with a mean error in a change of 0.70 eV, against a bar of 0.35 and 1.42 for predicting no change", "least_change_taken_as_resolved": "0.95 eV"}}}, "known_limit": "Our DFT code often warns that a k-mesh, which is shifted off Γ, lacks the crystal's symmetry. For 107 bulk crystals with that warning, the HSE06 gaps were within 0.1 eV of VASP's. Its effect on the slabs is untested.", "warnings": ["Nothing tests how far the two crystals would react in time, or whether this interface could be grown. Other faces, endings or oxygen contents can give very different values."], "caution": "Some of these results are doubtful; see the notes after them.", "substrate": {"formula": "ZrSiO4", "space_group": "I4_1/amd", "lattice_lengths_A": [6.605, 6.605, 5.99], "face": "(100)", "cells_in_the_ending": 1, "outer_planes_before_relaxing": "O₂, Zr₂Si₂O₄ at 1.2 Å, O₂ at 2.4 Å", "on_the_relaxed_bare_face": "each element's outermost atom lies at a depth of 0.0 Å for O, 1.1 Å for Si and 1.2 Å for Zr", "hse06_gap_eV": 6.49, "r2scan_rvv10_gap_without_spin_orbit_coupling_eV": 5.27, "spin_orbit_coupling_included": true, "bare_ionisation_energy_eV": 9.0, "bare_electron_affinity_eV": 2.51}, "film": {"formula": "BAs", "space_group": "F-43m", "lattice_lengths_A": [4.78, 4.78, 4.78], "face": "(111)B", "cells_in_the_ending": 4, "outer_planes_before_relaxing": "B, As₄ at 2.1 Å, B₄ at 2.8 Å", "on_the_relaxed_bare_face": "each element's outermost atom lies at a depth of 0.0 Å for B and 0.5 Å for As", "note": "The lattice lengths are the unstrained crystal's, and the bare levels the strained film's.", "hse06_gap_eV": 1.75, "r2scan_rvv10_gap_without_spin_orbit_coupling_eV": 1.34, "spin_orbit_coupling_included": true, "bare_ionisation_energy_eV": 5.31, "bare_electron_affinity_eV": 3.55}, "fit": "8 cells of BAs(111)B on 2 of ZrSiO₄(100), with [10-1] along [010], in 79.1 Å² and 272 atoms; the film is strained by +2.3% and −2.3% in the plane and +0.1% along its normal", "values": {"valence_offset_eV": 4.89, "conduction_offset_eV": 0.15, "work_of_separation_J_per_m2": 0.92, "shortest_distance_across_A": 1.35, "interface_dipole_eV": 1.2, "alignment": "staggered (type II), with the lower conduction edge in ZrSiO₄ and the higher valence edge in BAs"}, "standard_errors": {}, "definitions": {"valence_offset_eV": "The film's valence edge less the substrate's.", "conduction_offset_eV": "The film's conduction edge less the substrate's.", "work_of_separation_J_per_m2": "The energy to part the interface into two relaxed slabs, with the film still strained.", "shortest_distance_across_A": "The shortest distance between an atom of the substrate and one of the film.", "interface_dipole_eV": "How far joining raises the film's levels against the substrate's, from where a common vacuum level puts them."}, "search": ["the learned potential PET-MAD, with D3's dispersion, relaxed 32 placings of 2 pairs of endings, and has a work of separation of 1.18 J/m² for this one", "ZrSiO₄ ends, before relaxing and in one cell of its face, in O₂, Zr₂Si₂O₄ at 1.2 Å, O₂ at 2.4 Å", "BAs(111)B is made neutral by a partly filled outer plane, and ends, before relaxing and in 4 cells of its face, in B, As₄ at 2.1 Å, B₄ at 2.8 Å"], "other_endings": ["in the same DFT with BAs ending in As₃, B₄ at 0.7 Å, As₄ at 2.8 Å, which ranks 0.09 J/m² behind: valence offset +3.85 eV, conduction offset −0.88 eV, dipole +0.80 eV and work of separation 0.72 J/m², with a bare ionisation energy of 5.95 eV for BAs and As–O nearest across (its joined cell's furthest atom, of B, moved 0.94 Å; less sure, for states deep in a bare slab's gap)"], "bonding": "shortest distance across 1.35 Å (B–O, the film's atom first); contacts within 1.17 times their covalent radii and 0.7 Å of both atoms' shortest: B–O 2.5 per nm² at 1.35–1.40 Å, As–Zr 2.5 per nm² at 3.27–3.39 Å", "structure": {"cell_A": [[0.0, 6.605, 0.0], [-11.979, 0.0, 0.0], [0.0, 0.0, 56.0]], "symbols": "O O Zr Zr Si Si O O O O O O O O Zr Zr Si Si O O O O O O O O Zr Zr Si Si O O O O O O O O Zr Zr Si Si O O O O O O O O Zr Zr Si Si O O O O O O O O Zr Zr Si Si O O O O O O O O Zr Zr Si Si O O O O O O O O Zr Zr Si Si O O O O O O O O Zr Zr Si Si O O O O O O O O Zr Zr Si Si O O O O O O O O Zr Zr Si Si O O O O O O O O Zr Zr Si Si O O O O O O B B B As As As As B B B B As As As As B B B B As As As As B B B B As As As As B B B B As As As As B B B B As As As As B B B B As As As As B B B B As As As As B B B B As As As As B B B B As As As As B B B B As As As As B B B B As As As As B B B B As As As As B B B B As As As As B B B B As As As As B B B B As As As As B", "substrate_atoms": 144, "positions_from_the_learned_potential_A": [[-1.24, 3.3, 7.57], [-0.26, 6.6, 7.56], [-4.56, 6.6, 8.78], [-2.92, 3.3, 8.78], [-6.02, 3.3, 8.62], [-1.47, 6.6, 8.62], [-4.88, 2.11, 8.61], [-2.6, 1.19, 8.61], [-4.88, 4.49, 8.61], [-2.6, 5.41, 8.61], [-0.49, 6.6, 9.97], [-1.01, 3.3, 9.97], [-4.09, 6.6, 10.82], [-3.4, 3.3, 10.82], [-1.48, 3.3, 12.03], [-6.01, 6.61, 12.03], [-3.0, 6.6, 12.04], [-4.48, 3.3, 12.04], [-1.93, 5.38, 12.04], [-5.55, 4.52, 12.04], [-1.93, 1.22, 12.04], [-5.55, 2.08, 12.04], [-3.42, 3.3, 13.26], [-4.07, 0.0, 13.26], [-1.07, 3.3, 14.12], [-0.42, 0.0, 14.12], [-4.49, 0.0, 15.34], [-2.99, 3.3, 15.34], [-5.99, 3.3, 15.34], [-1.5, 0.0, 15.34], [-4.92, 2.08, 15.34], [-2.57, 1.22, 15.34], [-4.92, 4.52, 15.34], [-2.57, 5.39, 15.34], [-0.42, 0.0, 16.56], [-1.07, 3.3, 16.56], [-4.07, 0.0, 17.43], [-3.42, 3.3, 17.43], [-1.5, 3.3, 18.64], [-5.99, 0.0, 18.64], [-2.99, 0.0, 18.64], [-4.49, 3.3, 18.64], [-1.92, 5.39, 18.64], [-5.57, 4.52, 18.64], [-1.92, 1.22, 18.64], [-5.57, 2.08, 18.64], [-3.42, 3.3, 19.86], [-4.07, 0.0, 19.86], [-1.07, 3.3, 20.73], [-0.42, 0.0, 20.73], [-4.48, 0.0, 21.89], [-2.99, 3.3, 21.92], [-5.97, 3.3, 21.92], [-1.48, 0.0, 21.95], [-4.92, 2.08, 21.94], [-2.56, 1.21, 21.97], [-4.92, 4.53, 21.94], [-2.56, 5.39, 21.97], [-0.41, 0.0, 23.18], [-1.09, 3.31, 23.17], [-4.1, 6.6, 24.01], [-3.46, 3.31, 24.01], [-1.56, 3.3, 25.24], [-6.05, 0.0, 25.19], [-2.95, 0.0, 25.14], [-4.44, 3.3, 25.33], [-1.9, 5.4, 25.27], [-5.56, 4.51, 25.35], [-1.91, 1.21, 25.27], [-5.56, 2.09, 25.35], [-3.28, 3.31, 26.43], [-4.1, 0.0, 26.36], [-7.23, 3.3, 7.57], [-6.25, 6.6, 7.56], [-10.55, 6.6, 8.78], [-8.91, 3.3, 8.78], [-0.03, 3.3, 8.62], [-7.46, 6.6, 8.62], [-10.87, 2.11, 8.61], [-8.59, 1.19, 8.61], [-10.87, 4.49, 8.61], [-8.59, 5.41, 8.61], [-6.48, 6.6, 9.97], [-7.0, 3.3, 9.97], [-10.08, 6.6, 10.82], [-9.39, 3.3, 10.82], [-7.47, 3.3, 12.03], [-0.02, 6.61, 12.03], [-8.99, 6.6, 12.04], [-10.47, 3.3, 12.04], [-7.92, 5.38, 12.04], [-11.54, 4.52, 12.04], [-7.92, 1.22, 12.04], [-11.54, 2.08, 12.04], [-9.41, 3.3, 13.26], [-10.06, 0.0, 13.26], [-7.06, 3.3, 14.12], [-6.41, 0.0, 14.12], [-10.48, 0.0, 15.34], [-8.98, 3.3, 15.34], [0.0, 3.3, 15.34], [-7.49, 0.0, 15.34], [-10.91, 2.08, 15.34], [-8.56, 1.22, 15.34], [-10.91, 4.52, 15.34], [-8.56, 5.39, 15.34], [-6.41, 0.0, 16.56], [-7.06, 3.3, 16.56], [-10.06, 0.0, 17.43], [-9.41, 3.3, 17.43], [-7.49, 3.3, 18.64], [0.0, 0.0, 18.64], [-8.98, 0.0, 18.64], [-10.48, 3.3, 18.64], [-7.91, 5.39, 18.64], [-11.56, 4.52, 18.64], [-7.91, 1.22, 18.64], [-11.56, 2.08, 18.64], [-9.41, 3.3, 19.86], [-10.06, 0.0, 19.86], [-7.06, 3.3, 20.73], [-6.41, 0.0, 20.73], [-10.48, 0.0, 21.92], [-8.99, 3.3, 21.88], [-0.01, 3.3, 21.95], [-7.5, 0.0, 21.92], [-10.92, 2.09, 21.96], [-8.55, 1.23, 21.94], [-10.92, 4.52, 21.96], [-8.55, 5.38, 21.94], [-6.45, 0.0, 23.19], [-7.02, 3.31, 23.19], [-10.0, 0.0, 24.0], [-9.38, 3.3, 23.99], [-7.42, 3.3, 25.18], [-11.92, 0.0, 25.26], [-9.03, 0.0, 25.31], [-10.54, 3.3, 25.1], [-7.9, 5.4, 25.35], [-11.58, 4.51, 25.24], [-7.9, 1.21, 25.35], [-11.58, 2.1, 25.24], [-9.42, 3.31, 26.33], [-10.18, 0.0, 26.41], [-2.84, 3.38, 48.42], [-5.72, 4.96, 48.44], [-2.84, 6.55, 48.42], [-4.82, 0.14, 48.27], [-1.67, 4.96, 48.3], [-4.82, 3.17, 48.27], [-1.78, 1.66, 48.22], [-1.78, 4.96, 46.13], [-4.78, 0.02, 46.13], [-1.77, 1.66, 46.07], [-4.78, 3.3, 46.13], [-3.75, 1.66, 45.42], [-6.75, 3.3, 45.43], [-3.76, 4.96, 45.44], [-6.75, 0.02, 45.43], [-6.75, 3.31, 43.37], [-3.75, 1.66, 43.37], [-6.75, 0.0, 43.37], [-3.75, 4.96, 43.37], [-2.74, 3.31, 42.68], [-5.73, 4.96, 42.68], [-2.74, 0.0, 42.68], [-5.73, 1.66, 42.68], [-5.75, 4.96, 40.61], [-2.75, 3.31, 40.61], [-5.75, 1.66, 40.61], [-2.75, 0.0, 40.61], [-1.74, 4.96, 39.91], [-4.73, 0.0, 39.91], [-1.74, 1.66, 39.91], [-4.73, 3.31, 39.91], [-4.75, 0.0, 37.84], [-1.75, 4.96, 37.84], [-4.75, 3.31, 37.84], [-1.75, 1.66, 37.84], [-6.73, 3.31, 37.15], [-3.74, 1.66, 37.15], [-6.73, 0.0, 37.15], [-3.74, 4.96, 37.15], [-3.75, 1.66, 35.08], [-0.76, 0.0, 35.08], [-3.75, 4.96, 35.08], [-0.76, 3.31, 35.08], [-5.73, 4.96, 34.39], [-2.74, 3.31, 34.39], [-5.73, 1.66, 34.39], [-2.74, 0.0, 34.39], [-2.71, 3.3, 32.28], [-5.73, 4.93, 32.33], [-2.72, 0.0, 32.32], [-5.73, 1.68, 32.33], [-4.74, 0.0, 31.75], [-1.69, 4.97, 31.6], [-4.7, 3.31, 31.55], [-1.69, 1.64, 31.6], [-1.64, 4.98, 29.51], [-4.79, 0.0, 29.76], [-1.64, 1.62, 29.51], [-4.74, 3.3, 29.35], [-3.65, 1.56, 28.96], [-0.68, 0.0, 28.62], [-3.65, 5.05, 28.96], [-0.67, 3.3, 28.74], [-3.83, 6.6, 27.69], [-8.83, 0.07, 48.42], [-11.71, 1.66, 48.44], [-8.83, 3.25, 48.42], [-10.81, 3.45, 48.27], [-7.66, 1.66, 48.3], [-10.81, 6.48, 48.27], [-7.77, 4.97, 48.22], [-7.77, 1.66, 46.13], [-10.77, 3.32, 46.13], [-7.76, 4.96, 46.07], [-10.76, 6.6, 46.13], [-9.74, 4.96, 45.42], [-0.76, 0.0, 45.43], [-9.75, 1.66, 45.44], [-0.76, 3.32, 45.43], [-0.76, 0.0, 43.37], [-9.74, 4.96, 43.37], [-0.76, 3.31, 43.37], [-9.74, 1.66, 43.37], [-8.73, 0.0, 42.68], [-11.72, 1.66, 42.68], [-8.73, 3.31, 42.68], [-11.72, 4.96, 42.68], [-11.74, 1.66, 40.61], [-8.74, 0.0, 40.61], [-11.74, 4.96, 40.61], [-8.74, 3.31, 40.61], [-7.73, 1.66, 39.91], [-10.72, 3.31, 39.91], [-7.73, 4.96, 39.91], [-10.72, 0.0, 39.91], [-10.74, 3.31, 37.84], [-7.74, 1.66, 37.84], [-10.74, 0.0, 37.84], [-7.74, 4.96, 37.84], [-0.74, 0.0, 37.15], [-9.73, 4.96, 37.15], [-0.74, 3.31, 37.15], [-9.73, 1.66, 37.15], [-9.74, 4.96, 35.08], [-6.75, 3.31, 35.08], [-9.74, 1.66, 35.08], [-6.75, 0.0, 35.08], [-11.72, 1.66, 34.39], [-8.73, 0.0, 34.39], [-11.72, 4.96, 34.39], [-8.73, 3.31, 34.39], [-8.7, 0.0, 32.29], [-11.72, 1.63, 32.34], [-8.71, 3.3, 32.32], [-11.72, 4.98, 32.34], [-10.73, 3.31, 31.76], [-7.68, 1.66, 31.61], [-10.68, 0.0, 31.56], [-7.68, 4.95, 31.61], [-7.64, 1.68, 29.53], [-10.79, 3.3, 29.8], [-7.64, 4.93, 29.53], [-10.73, 6.61, 29.38], [-9.67, 4.85, 28.98], [-6.71, 3.3, 28.64], [-9.67, 1.76, 28.98], [-6.67, 0.0, 28.74], [-9.58, 3.3, 27.66]], "relaxed_positions_A": [[-1.24, 3.3, 7.57], [-0.26, 6.6, 7.56], [-4.56, 6.6, 8.78], [-2.92, 3.3, 8.78], [-6.02, 3.3, 8.62], [-1.47, 6.6, 8.62], [-4.88, 2.11, 8.61], [-2.6, 1.19, 8.61], [-4.88, 4.49, 8.61], [-2.6, 5.41, 8.61], [-0.49, 6.6, 9.97], [-1.01, 3.3, 9.97], [-4.09, 6.6, 10.82], [-3.4, 3.3, 10.82], [-1.48, 3.3, 12.03], [-6.01, 6.61, 12.03], [-3.0, 6.6, 12.04], [-4.48, 3.3, 12.04], [-1.93, 5.38, 12.04], [-5.55, 4.52, 12.04], [-1.93, 1.22, 12.04], [-5.55, 2.08, 12.04], [-3.42, 3.3, 13.26], [-4.07, 0.0, 13.26], [-1.07, 3.3, 14.12], [-0.42, 0.0, 14.12], [-4.49, 0.0, 15.34], [-2.99, 3.3, 15.34], [-5.99, 3.3, 15.34], [-1.5, 0.0, 15.34], [-4.92, 2.08, 15.34], [-2.57, 1.22, 15.34], [-4.92, 4.52, 15.34], [-2.57, 5.39, 15.34], [-0.42, 0.0, 16.56], [-1.07, 3.3, 16.56], [-4.07, 0.0, 17.43], [-3.42, 3.3, 17.43], [-1.5, 3.3, 18.64], [-5.99, 0.0, 18.64], [-2.99, 0.0, 18.64], [-4.49, 3.3, 18.64], [-1.92, 5.39, 18.64], [-5.57, 4.52, 18.64], [-1.92, 1.22, 18.64], [-5.57, 2.08, 18.64], [-3.42, 3.3, 19.86], [-4.07, 0.0, 19.86], [-1.07, 3.3, 20.73], [-0.42, 0.0, 20.73], [-4.49, 0.0, 21.94], [-3.0, 3.3, 21.95], [-5.99, 3.3, 21.94], [-1.49, 0.0, 21.96], [-4.93, 2.08, 21.93], [-2.57, 1.21, 21.95], [-4.93, 4.53, 21.93], [-2.57, 5.39, 21.95], [-0.43, 0.0, 23.19], [-1.11, 3.3, 23.17], [-4.1, 6.61, 24.04], [-3.48, 3.3, 24.0], [-1.58, 3.3, 25.28], [-6.07, 0.0, 25.26], [-3.01, 0.0, 25.23], [-4.47, 3.3, 25.3], [-1.95, 5.4, 25.31], [-5.59, 4.51, 25.3], [-1.95, 1.21, 25.31], [-5.59, 2.09, 25.3], [-3.32, 3.3, 26.41], [-4.19, 0.0, 26.41], [-7.23, 3.3, 7.57], [-6.25, 6.6, 7.56], [-10.55, 6.6, 8.78], [-8.91, 3.3, 8.78], [-0.03, 3.3, 8.62], [-7.46, 6.6, 8.62], [-10.87, 2.11, 8.61], [-8.59, 1.19, 8.61], [-10.87, 4.49, 8.61], [-8.59, 5.41, 8.61], [-6.48, 6.6, 9.97], [-7.0, 3.3, 9.97], [-10.08, 6.6, 10.82], [-9.39, 3.3, 10.82], [-7.47, 3.3, 12.03], [-0.02, 6.61, 12.03], [-8.99, 6.6, 12.04], [-10.47, 3.3, 12.04], [-7.92, 5.38, 12.04], [-11.54, 4.52, 12.04], [-7.92, 1.22, 12.04], [-11.54, 2.08, 12.04], [-9.41, 3.3, 13.26], [-10.06, 0.0, 13.26], [-7.06, 3.3, 14.12], [-6.41, 0.0, 14.12], [-10.48, 0.0, 15.34], [-8.98, 3.3, 15.34], [0.0, 3.3, 15.34], [-7.49, 0.0, 15.34], [-10.91, 2.08, 15.34], [-8.56, 1.22, 15.34], [-10.91, 4.52, 15.34], [-8.56, 5.39, 15.34], [-6.41, 0.0, 16.56], [-7.06, 3.3, 16.56], [-10.06, 0.0, 17.43], [-9.41, 3.3, 17.43], [-7.49, 3.3, 18.64], [0.0, 0.0, 18.64], [-8.98, 0.0, 18.64], [-10.48, 3.3, 18.64], [-7.91, 5.39, 18.64], [-11.56, 4.52, 18.64], [-7.91, 1.22, 18.64], [-11.56, 2.08, 18.64], [-9.41, 3.3, 19.86], [-10.06, 0.0, 19.86], [-7.06, 3.3, 20.73], [-6.41, 0.0, 20.73], [-10.49, 0.0, 21.96], [-8.99, 3.3, 21.91], [-0.02, 3.3, 21.96], [-7.5, 0.0, 21.94], [-10.92, 2.09, 21.95], [-8.56, 1.23, 21.93], [-10.92, 4.52, 21.95], [-8.56, 5.38, 21.93], [-6.45, 0.0, 23.18], [-7.05, 3.3, 23.18], [-10.01, 0.0, 23.99], [-9.41, 3.3, 23.97], [-7.45, 3.3, 25.22], [-11.97, 0.0, 25.33], [-9.04, 0.0, 25.3], [-10.58, 3.3, 25.08], [-7.93, 5.39, 25.34], [-11.62, 4.52, 25.18], [-7.93, 1.22, 25.34], [-11.62, 2.09, 25.18], [-9.48, 3.3, 26.3], [-10.2, 0.0, 26.41], [-2.68, 3.37, 48.33], [-5.56, 4.96, 48.35], [-2.68, 6.55, 48.33], [-4.66, 0.14, 48.19], [-1.51, 4.96, 48.22], [-4.66, 3.17, 48.18], [-1.62, 1.66, 48.14], [-1.62, 4.96, 46.05], [-4.61, 0.01, 46.05], [-1.61, 1.66, 45.99], [-4.61, 3.3, 46.04], [-3.59, 1.66, 45.34], [-6.59, 3.3, 45.34], [-3.6, 4.96, 45.35], [-6.59, 0.01, 45.34], [-6.58, 3.3, 43.28], [-3.59, 1.65, 43.28], [-6.58, 0.0, 43.28], [-3.59, 4.96, 43.28], [-2.58, 3.3, 42.59], [-5.57, 4.96, 42.59], [-2.58, 0.0, 42.59], [-5.57, 1.65, 42.59], [-5.59, 4.96, 40.52], [-2.59, 3.3, 40.52], [-5.59, 1.65, 40.52], [-2.59, 0.0, 40.52], [-1.58, 4.96, 39.83], [-4.57, 0.0, 39.83], [-1.58, 1.65, 39.83], [-4.57, 3.3, 39.83], [-4.59, 0.0, 37.76], [-1.59, 4.96, 37.76], [-4.59, 3.3, 37.76], [-1.59, 1.65, 37.76], [-6.57, 3.3, 37.06], [-3.57, 1.65, 37.06], [-6.57, 0.0, 37.06], [-3.57, 4.96, 37.06], [-3.59, 1.65, 34.99], [-0.59, 0.0, 34.99], [-3.59, 4.96, 34.99], [-0.59, 3.3, 34.99], [-5.57, 4.96, 34.3], [-2.58, 3.3, 34.3], [-5.57, 1.65, 34.3], [-2.58, 0.0, 34.3], [-2.56, 3.3, 32.19], [-5.57, 4.94, 32.24], [-2.57, 0.0, 32.22], [-5.57, 1.67, 32.24], [-4.58, 0.0, 31.6], [-1.53, 4.96, 31.53], [-4.56, 3.3, 31.47], [-1.53, 1.64, 31.53], [-1.48, 4.98, 29.47], [-4.64, 0.0, 29.57], [-1.48, 1.63, 29.47], [-4.62, 3.3, 29.29], [-3.46, 1.62, 28.87], [-0.55, 0.0, 28.55], [-3.46, 4.99, 28.87], [-0.57, 3.3, 28.63], [-3.8, 6.61, 27.76], [-8.67, 0.07, 48.33], [-11.55, 1.66, 48.35], [-8.67, 3.24, 48.33], [-10.65, 3.44, 48.19], [-7.5, 1.66, 48.22], [-10.65, 6.47, 48.18], [-7.61, 4.96, 48.14], [-7.61, 1.65, 46.05], [-10.6, 3.32, 46.05], [-7.6, 4.96, 45.99], [-10.6, 6.6, 46.04], [-9.58, 4.96, 45.34], [-0.6, -0.0, 45.34], [-9.59, 1.66, 45.35], [-0.6, 3.31, 45.34], [-0.59, 0.0, 43.28], [-9.58, 4.96, 43.28], [-0.59, 3.3, 43.28], [-9.58, 1.65, 43.28], [-8.57, 0.0, 42.59], [-11.56, 1.65, 42.59], [-8.57, 3.3, 42.59], [-11.56, 4.96, 42.59], [-11.58, 1.65, 40.52], [-8.58, 0.0, 40.52], [-11.58, 4.96, 40.52], [-8.58, 3.3, 40.52], [-7.57, 1.65, 39.83], [-10.56, 3.3, 39.83], [-7.57, 4.96, 39.83], [-10.56, 0.0, 39.83], [-10.58, 3.3, 37.76], [-7.58, 1.65, 37.76], [-10.58, 0.0, 37.76], [-7.58, 4.96, 37.76], [-0.58, 0.0, 37.06], [-9.56, 4.96, 37.06], [-0.58, 3.3, 37.06], [-9.56, 1.65, 37.06], [-9.58, 4.96, 34.99], [-6.58, 3.3, 34.99], [-9.58, 1.65, 34.99], [-6.58, 0.0, 34.99], [-11.56, 1.65, 34.3], [-8.57, 0.0, 34.3], [-11.56, 4.96, 34.3], [-8.57, 3.3, 34.3], [-8.55, 0.0, 32.21], [-11.56, 1.63, 32.25], [-8.56, 3.3, 32.23], [-11.56, 4.98, 32.25], [-10.58, 3.3, 31.65], [-7.52, 1.65, 31.54], [-10.54, 0.0, 31.49], [-7.52, 4.95, 31.54], [-7.5, 1.67, 29.49], [-10.64, 3.3, 29.66], [-7.5, 4.94, 29.49], [-10.6, 6.61, 29.33], [-9.5, 4.88, 28.92], [-6.62, 3.3, 28.58], [-9.5, 1.73, 28.92], [-6.58, 0.0, 28.61], [-9.4, 3.3, 27.64]], "largest_force_eV_per_A": 0.044}, "notes_on_the_results": {"warnings": ["Alone, the slab of BAs has states deep in its gap, as a face that isn't fully reconstructed does. Its bare levels, the dipole and the work may therefore be far from a real surface's, and so may the line-up where the crystals hardly bond.", "The joined cell has rearranged, moving an atom of B in BAs by 2.0 Å, and another search could end elsewhere.", "Alone, the slab of BAs has rearranged, moving an atom of B by 2.3 Å. Its bare levels are that slab's, and the work is measured against it."]}, "run_times": ["structure search with the learned potential PET-MAD and D3 (272 atoms): 1,439 s on 16 vCPUs (AMD EPYC).", "r²SCAN+rVV10 potentials and edges of a bulk crystal in our DFT code, 2 runs (2 to 12 atoms): 4 to 5 s each on 16 vCPUs (AMD EPYC).", "HSE06 band edges of a bulk crystal in our DFT code, 2 runs (2 to 12 atoms): 8 to 9 s each on 16 vCPUs (AMD EPYC, Intel Xeon).", "r²SCAN+rVV10 relaxation of a slab in our DFT code, 5 runs (128 to 272 atoms): 92 to 3,851 s each on 16 vCPUs (AMD EPYC, Intel Xeon).", "r²SCAN+rVV10 single point of a slab in our DFT code, 5 runs (128 to 272 atoms): 74 to 653 s each on 16 vCPUs (AMD EPYC, Intel Xeon)."]}